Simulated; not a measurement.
{"formula": "La3N2Cl", "space_group": "P6_3/mmc", "property": "plasma frequency and Fermi velocity", "method": {"name": "r²SCAN", "program": "The DFT code and BoltzTraP2 26.3.1", "known_error": "In our tests on 28 metals, its plasma frequencies missed the measured ones by 13% in the median and were mostly too high, most of all in the magnets Fe and FeSn, at 1.7 and 2.6 times the measured."}, "notes": ["BoltzTraP2 interpolated the bands from 1085 irreducible k-points. The sums over the Fermi surface are at 300 K, without spin–orbit coupling. The plasma frequency is Drude's, unscreened. All electrons are taken to have one mean free path λ, which isn't calculated. Correlations that make electrons heavier are left out."], "structure": {"cell": {"a": 3.772, "c": 20.507}, "sites": [["La", "2a", 0, 0, 0], ["La", "4f", "1/3", "2/3", 0.1383], ["N", "4f", "1/3", "2/3", 0.5815], ["Cl", "2b", 0, 0, 0.25]], "relaxed_in": "r²SCAN", "starting_structure": "a guess, made by putting other elements into another crystal's structure, and relaxing or resizing it with learned potentials"}, "values": {"plasma_frequency_eV": 3.06, "rms_fermi_velocity_1e5_m_per_s": 4.44, "resistivity_times_mean_free_path_1e-16_ohm_m2": 24.5, "lowest_plasma_frequency_eV": 0.66, "highest_plasma_frequency_eV": 3.72, "resistivity_times_mean_free_path_along_best_axis_1e-16_ohm_m2": 16.7, "resistivity_times_mean_free_path_along_worst_axis_1e-16_ohm_m2": 363}, "ground_state": {"method": "r²SCAN", "program": "dft", "energy_above_hull_meV_per_atom": 0, "magnetic_order": "none"}, "notes_on_the_results": {"notes": ["The plasma frequency is 3.72 eV in the ab plane and 0.66 along c, with a root mean square of 3.06. On their own k-mesh, these sums have 0.38 states per eV and atom at the Fermi level.", "The resistivity times λ is 16.7 × 10⁻¹⁶ Ω m² in the ab plane and 363 along c, with a harmonic mean of 24.5."]}, "run_times": {"this_property": ["r²SCAN single point with band energies (12 atoms, 242 k-points, bands at 38 k-points): 64 s on 4 vCPUs (Intel Xeon).", "r²SCAN single point with band energies, 8 runs (12 atoms, 242 k-points): from 9 s (bands at 99 k-points) to 73 s (bands at 320 k-points) on 16 vCPUs, summing to 4.0 min.", "BoltzTraP2, band interpolation and Boltzmann transport, 5 runs (12 atoms, 5 bands): from 3 s (38 irreducible k-points) to 10 s (1,085 irreducible k-points) on 4 vCPUs (Intel Xeon), summing to 24 s.", "Together these used 70 vCPU-minutes."]}}